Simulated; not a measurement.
{"material": "Pm-3m SrTiO₃(110) on P-3m1 SbTe(0001)", "family": "junctions of semiconductors and insulators", "design": {"substrate": "SbTe", "film": "SrTiO3", "fit": 1}, "method": "Our DFT code. r²SCAN+rVV10 with PAW at 480 eV and a dipole correction, on two stoichiometric slabs that meet at one interface, in vacuum. A metal's slab is about 12 Å thick, and another's about 18 to 22 Å, or less in the densest crystals. The learned potential PET-MAD, with D3, thins the strained film, relaxes each slab's far face, and searches the placings of a few stored endings. It moves a magnetic metal, and some other magnets, only as a whole, and those thin as a usual metal does. For up to three pairs of endings, DFT then relaxes up to 6 Å on each side of the interface, with the rest of the film rigid, and the same atoms of each slab alone. The values are those of the pair with the highest work of separation less the cost of its two cuts, which is the potential's less what the bare slabs gain in DFT. Band edges are the unstrained bulk crystals' in HSE06, plus spin–orbit shifts from r²SCAN in VASP where an element is as heavy as Cu (in a magnet, only with Se, Br, Te or I). They are lined up by the atoms' potentials in each slab's middle, and followed to the interface along any field there. Where a metal's carriers enter r²SCAN's own bands, they are read just behind the relaxed atoms. The crystals were relaxed once beforehand in VASP's r²SCAN+rVV10, and PET-MAD ranked their faces.", "check_against_measurements": {"summary": "The valence offsets were compared with published measurements on 103 pairs, whatever face was measured, and the conduction offsets on 40, many of them derived from measured gaps. They were 0.91 and 0.93 eV off (root mean square). Half of the valence offsets were within 0.38 eV, but 19 missed by over 1 eV, and the worst by 3.9 eV. Sorted afterwards, those with a face that is said to be made neutral by a partly filled plane, or with a warning of a field, did no better than predicting no change, and those with a gap of over 6 eV were about 1.2 eV off. The work and the dipole are unchecked. About a fifth of the library was added after this comparison: most of its magnets, ordered alloys and semimetals, every crystal of over 24 atoms, and those with Pr, Nd or a noble gas.", "properties": {"valence offset": {"bar": "missed, with a mean error in a change of 0.92 eV, against a bar of 0.35 and 1.76 for predicting no change", "least_change_taken_as_resolved": "0.95 eV"}, "conduction offset": {"bar": "missed, with a mean error in a change of 0.70 eV, against a bar of 0.35 and 1.42 for predicting no change", "least_change_taken_as_resolved": "0.95 eV"}}}, "no_result": "The band edges of bulk SbTe couldn't be calculated, so no DFT was run on the interface. The electrons did not reach self-consistency.", "run_times": ["r²SCAN+rVV10 potentials and edges of a bulk crystal in our DFT code, 2 runs (5 to 12 atoms): 4 to 6 s each on 16 vCPUs (AMD EPYC).", "HSE06 band edges of a bulk crystal in our DFT code, 2 runs (5 to 12 atoms): 5 to 38 s each on 16 vCPUs (AMD EPYC, Intel Xeon).", "structure search with the learned potential PET-MAD and D3 (200 atoms): 353 s on 16 vCPUs (AMD EPYC)."]}